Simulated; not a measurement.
{"reaction": "SnCl4 + BH3 → SnHCl3 + BH2Cl", "what": "Exchange of ligands in the gas: Cl on Sn changes places with H on the B of BH3.", "about": "One reaction of two uncharged molecules in the gas. The first is a precursor for atomic layer or chemical vapour deposition, a fragment of one or the product of its earlier exchanges, and the other a co-reactant, etchant, by-product or radical that it may meet. Such reactions run where doses overlap, and are only analogues of those on a surface. The reaction was listed by rule, so the same pair may react faster in another way, and its molecules may never have been made. Each is taken as a monomer, though some, such as BH3 and many of Al's, dimerise. Formulas show which atoms are joined, and no multiple bonds.", "method": {"program": "PySCF 2.15.1, in Gaussian basis sets with density fitting. Elements beyond Kr have scalar-relativistic core potentials, and lighter ones no relativity.", "search": "The learned potential OrbMol-v2 searched each molecule's shapes, conformers and spins. It sought the path from random guesses with the bonds half made, and by drawing the free molecules together, and followed each saddle down on both sides. Isomers of one complex are taken to interconvert freely.", "structures": "The lowest few forms of each molecule and the lowest path's saddles were relaxed in ωB97X-D3(BJ), in def2-TZVP with def2-SVP on C and H. So were that path's intermediates, and the reactants' complex and the deepest one where the potential binds them by over 34 kJ/mol, in one whole spin. That functional also gave the harmonic vibrations (by finite differences), the dipoles, the Mayer bond orders and the Hirshfeld charges, whose free atoms are spherical, spin-restricted Hartree–Fock ones.", "energies": "Single points on those structures in def2-TZVPD, with no counterpoise correction. ωB97M-V is the main method, and each molecule has the spin that is lowest in it. Open shells are unrestricted, and so is a singlet saddle, pair's complex or molecule with a partly filled d shell, where ωB97X-D3(BJ) finds that lower. Those states were tested for stability only in that functional, from which the others start. The d⁰ molecules of Cr, Ru and Os were tested too, unless a doubt says otherwise, but are taken as open shells only where all four functionals prefer that by 8 kJ/mol or more, since exact exchange favours it. Other singlet molecules are restricted and untested. r²SCAN has no exact exchange, and usually puts barriers too low. Spin–orbit coupling is left out, but for the levels of free O, OH and halogen atoms, which are from separate first-order PBE0 runs in our DFT code.", "CCSD(T)": "On restricted Hartree–Fock orbitals with a frozen core, in def2-TZVPP, plus MP2's change on going to def2-QZVPP. It isn't extrapolated to a complete basis. Transition metals' outer s and p shells, and the d shells of Ga to Br and In to I, are correlated in these valence bases with no counterpoise correction, which overbinds their saddles and complexes (by up to 26 kJ/mol, or 39%, in a few tests in MP2).", "thermal_terms": "Ideal gases at 1 bar, of rigid rotors with unscaled harmonic vibrations, each in one conformer. The entropy of modes under about 100 cm⁻¹ is damped by Grimme's formula. All the methods share these terms.", "rates": "Transition-state theory from the free reactants over each saddle, with Eckart's tunnelling. That is in series with their meeting, as hard spheres 5 Å across, and with the products' parting, by detailed balance with such a meeting (or for a single product, with its falling apart at kT/h). They're forward rates, in the limit of high pressure, with any complex in a steady state. An error of 10 kJ/mol changes one eightfold at 300 °C. The shared entropies' error can be tenfold too, and isn't in the spread."}, "known_errors": ["Against measurements on small molecules, ωB97M-V missed three of our five marks. Its reaction enthalpies are off by 7 kJ/mol on average (8%) in 27 cases with no transition metal, which passed, and by 20 (24%) in 14 with one, which missed. Its 16 rates of abstraction are off threefold on average, which passed. Its 12 other rates are off twentyfold, and their changes between like cases by 106%, which missed. The worst are its only two of transition metals: Ti(NMe2)4 with NH3 is ten million times too slow, for no known reason, and Fe(CO)4 with H2, which changes spin, 20,000 times too fast. Its 20 activation energies are off by 7 kJ/mol (42%), which missed. In that order CCSD(T), which lacks that Ti case, is off by 6%, 16%, elevenfold, eightfold and 21%. Four more cases have no calculated rate. Nearly all the rates are of silanes and germanes, and none is of Mo, W, Ru, Rh or Ir, nor of an exchange between centres, a silylation, an addition to an oxo or a transfer of O.", "In 47 random cases with a rate, most of them small, a separate search from other random starts gave one over ten times higher in 1 (2%), by 300,000 times, and over ten times lower in 2.", "DFT refines only the potential's lowest saddle for a stage, unless that fails. "], "molecules": {"SnCl4": {"spin": "singlet", "reacting_bonds": ["Sn–Cl 2.28 Å, order 1.04"], "charges_e": ["Sn +0.56"], "dipole_D": 0.02, "symmetry_number": 12}, "BH3": {"spin": "singlet", "reacting_bonds": ["B–H 1.20 Å, order 0.98"], "charges_e": ["B +0.18"], "dipole_D": 0.0, "symmetry_number": 6}, "SnHCl3": {"spin": "singlet", "reacting_bonds": ["Sn–H 1.69 Å, order 0.91"], "charges_e": ["Sn +0.55"], "dipole_D": 2.09, "symmetry_number": 3}, "BH2Cl": {"spin": "singlet", "reacting_bonds": ["B–Cl 1.74 Å, order 1.32"], "charges_e": ["B +0.17"], "dipole_D": 0.64, "symmetry_number": 2}}, "reaction_enthalpy_at_298_K_kJ_mol": {"ωB97M-V": -31.3, "PW6B95-D3(BJ)": -32.3, "PBE0-D3(BJ)": -34.0, "r²SCAN-D4": -32.4, "CCSD(T)": -26.5, "range": "7.5 kJ/mol, 24% of their mean size", "signs": "agree"}, "of_which_zero_point_kJ_mol": 2.0, "reaction_entropy_at_298_K_J_mol_K": 26.4, "ωB97M-V_reaction_free_energy_at_1_bar_kJ_mol": {"100 °C": -41.4, "200 °C": -44.3, "300 °C": -47.2, "400 °C": -50.1}, "paths": [{"whole_spin": "singlet", "tries": 192, "path": "The lowest found. A lower one may exist.", "stages": [{"saddle_between": "the reactants' complex and the products' complex, by descents in DFT", "imaginary_mode_cm-1": "76i", "enthalpy_over_the_free_reactants_at_298_K_kJ_mol": {"ωB97M-V": 2.2, "PW6B95-D3(BJ)": -8.4, "PBE0-D3(BJ)": -14.6, "r²SCAN-D4": -13.3, "CCSD(T)": 5.4, "range": "20.0 kJ/mol, 228% of their mean size", "signs": "differ"}, "of_which_zero_point_kJ_mol": 12.9, "entropy_at_298_K_J_mol_K": -136.9, "parting": ["Sn–Cl 2.45 Å, order 0.60", "B–H 1.26 Å, order 0.69"], "forming": ["Sn–H 2.05 Å, order 0.27", "B–Cl 2.01 Å, order 0.72"], "other_bonds_between_the_two": ["Sn–B 2.54 Å, order 0.22"], "charge_on_the_first_reactants_atoms_e": 0.15, "structure_Å": "Sn 0.00 0.00 0.00; Cl 0.26 2.22 0.51; Cl 2.04 -0.04 -1.36; Cl 0.62 -1.29 1.77; Cl -2.26 -0.11 -0.32; B 0.58 -1.12 -2.20; H 0.05 -1.66 -1.19; H -0.13 -0.31 -2.73; H 1.05 -2.01 -2.84"}]}], "rates": {"°C": [100, 200, 300, 400], "log10_rate_constant_cm3_per_molecule_and_s": {"ωB97M-V": [-13.9, -13.6, -13.4, -13.3], "PW6B95-D3(BJ)": [-12.4, -12.4, -12.4, -12.4], "PBE0-D3(BJ)": [-11.5, -11.8, -11.9, -11.9], "r²SCAN-D4": [-11.7, -11.9, -12.0, -12.0], "CCSD(T)": [-14.3, -14.0, -13.7, -13.5], "range": [2.8, 2.2, 1.8, 1.6]}, "ωB97M-V_log10_chance_per_collision": [-4.7, -4.5, -4.3, -4.2], "ωB97M-V_limited_at_300_°C_by": "a saddle", "ωB97M-V_tunnelling_factor_at_the_highest_saddle": [1.0, 1.0, 1.0, 1.0]}, "doubts": ["Some of these results are doubtful; see the notes after them."], "notes_on_the_results": {"doubts": ["Its highest saddle lies below the free reactants in electronic energy, where transition-state theory overstates the rate. No barrier was sought on the way into the complex before it."]}, "run_times": ["search over shapes, conformers and spins, with the learned potential OrbMol-v2, 4 runs (4 to 5 atoms): 12 to 18 s each on 4 vCPUs (AMD EPYC, Intel Xeon).", "ωB97X-D3(BJ) relaxations and vibrations, and single points in four functionals, in PySCF, 2 runs (5 atoms): 115 to 148 s each on 8 vCPUs (Intel Xeon).", "ωB97X-D3(BJ) relaxations and vibrations, and single points in four functionals, in PySCF, 2 runs (4 atoms): 14 to 18 s each on 4 vCPUs (AMD EPYC).", "search for a reaction's path, with the learned potential OrbMol-v2, 2 runs (9 atoms): 163 to 357 s each on 16 vCPUs (AMD EPYC).", "ωB97X-D3(BJ) saddle search and vibrations, and single points in four functionals, in PySCF (9 atoms): 1,694 s on 8 vCPUs (AMD EPYC).", "CCSD(T) in a triple-zeta basis, and MP2 in that and a quadruple-zeta one, in PySCF (9 atoms): 674 s on 16 vCPUs (Intel Xeon).", "CCSD(T) in a triple-zeta basis, and MP2 in that and a quadruple-zeta one, in PySCF, 2 runs (5 atoms): 93 to 290 s each on 8 vCPUs (AMD EPYC).", "CCSD(T) in a triple-zeta basis, and MP2 in that and a quadruple-zeta one, in PySCF, 2 runs (4 atoms): 5 to 42 s each on 4 vCPUs (AMD EPYC)."]}